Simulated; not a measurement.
{"material": "I4₁md TaP(001) on P4/nmm BaHfN₂(001)", "family": "metals on semiconductors and insulators", "design": {"substrate": "BaHfN2", "film": "TaP", "fit": 1}, "method": "One abrupt interface between two stoichiometric slabs in vacuum, at 0 K, with the film strained to the substrate. The bulk runs that line the slabs up are on that build too, but HSE06's edges are from an earlier one, and keep the places that they have there against the middle of r²SCAN+rVV10's gap. Indices are on the axes of each space group's standard setting. Each crystal was relaxed beforehand in r²SCAN+rVV10 in VASP. The learned potential PET-MAD ranked its faces and endings, and with D3 chose the arrangement, and but for magnetic metals and some other magnets set the film's thinning and inner displacements and each slab's far face, which DFT holds as they are. On earlier builds of our DFT code (PAW, 480 eV, dipole correction), r²SCAN+rVV10 first relaxed up to 6 Å on each side of the interface, and the same atoms of each slab alone, for up to three pairs of endings. The reported pair is the one that then had the highest work of separation less the cost of its two cuts, which is the potential's less what the bare slabs gain in DFT. The (001) of TaP is cut with its metal outermost. Wherever its bare slab's outer plane isn't yet wholly of P, the method starts that slab again with its outer bilayer slid and turned over, so that each Ta lies over an atom of P in the next bilayer, and each P over one of Ta. The film is then joined to the substrate again. PET-MAD, with D3, tries 48 placings of the two relaxed slabs as rigid bodies, and r²SCAN+rVV10 relaxes the best. That cell ends 0.78 J/m² below the first, so it's reported, and its positions from the learned potential are that placing's. In the reported joined cell, TaP's outer plane is wholly of P. The other bare slab is the search's own, and may not be its lowest. Band edges are those of the unstrained bulk crystals in HSE06, plus any spin–orbit shift, lined up by the atoms' potentials in each slab's middle, and followed to the interface along any field there. The spin–orbit shifts of BaHfN₂ are from r²SCAN in VASP.", "check_against_measurements": {"summary": "The barriers were compared with published measurements on 249 pairs, whatever face was measured and with a pair's two barriers related by its measured gap, and were 0.45 eV off for electrons and 0.53 for holes (root mean square), with the largest misses on wide gaps. Their differences between two substrates under one metal beat predicting none, though for electrons only narrowly without the gaps of over 5 eV, but those between two metals on one substrate didn't: they were 0.44 eV off against 0.38, though 70% of those measured at 0.2 eV or more had the right sign. The works were compared with those of 62 pairs, mostly from liquid drops on ceramics or glass and then raised by 28% (the median by which the solid metals' calculated surface energies exceed their liquids' measured surface tensions), and were 0.76 J/m² too high on average, most of all on nitrides, SiC and diamond, and their differences were worse than predicting none (1.04 against 0.54 J/m²). The dipole is unchecked. Where two metals' barriers were calculated to differ by 0.65 eV or more, the measured difference was typically a third of that, so a ranking of metals is the calculation's, and may not hold in real contacts. The 25 electron barriers that were calculated at 0.6 eV or less, with 1.5 eV or more for holes, were 0.5 eV too low on average. About a fifth of the library was added after this comparison: most of its magnets, ordered alloys and semimetals, every crystal of over 24 atoms, and those with Pr, Nd or a noble gas. Eleven electron barriers with those metals, seven of them Cr's, were then 0.77 eV off, or 0.43 without Cr on BN, which was 2.2 eV too low. Three more were stopped unfinished.", "properties": {"electron barrier": {"bar": "missed, with an error in a change of substrate of 0.63 eV, against a bar of 0.40 and 1.31 for predicting no change", "least_change_taken_as_resolved": "0.65 eV"}, "hole barrier": {"bar": "missed, with an error in a change of substrate of 0.80 eV, against a bar of 0.40 and 1.71 for predicting no change", "least_change_taken_as_resolved": "0.8 eV"}}, "failed": {"a barrier's change between two metals on one substrate": "an error of 0.44 eV, against a bar of 0.40 and 0.38 for predicting no change", "work of separation": "an error in a change of 1.04 J/m², against a bar of 0.45 and 0.54 for predicting no change"}}, "known_limit": "Against measurements of liquid metals on crystals with a gap, this method's works of separation did worse than predicting no change. They are those of ideal, clean faces, and can be many times the measured ones, above all on diamond, SiC and nitrides.", "warnings": ["Nothing tests how far the two crystals would react in time, or whether this interface could be grown. Other faces, endings or oxygen contents can give very different values."], "caution": "Some of these results are doubtful; see the notes after them.", "substrate": {"formula": "BaHfN2", "space_group": "P4/nmm", "lattice_lengths_A": [4.123, 4.123, 8.356], "face": "(001)", "cells_in_the_ending": 1, "outer_planes_before_relaxing": "BaN, Hf at 2.2 Å, N₂ at 2.9 Å", "on_the_relaxed_bare_face": "each element's outermost atom lies at a depth of 0.0 Å for Ba, 0.3 Å for N and 2.3 Å for Hf", "hse06_gap_eV": 2.14, "r2scan_rvv10_gap_without_spin_orbit_coupling_eV": 1.6, "spin_orbit_coupling_included": true, "bare_ionisation_energy_eV": 2.51, "bare_electron_affinity_eV": 0.37}, "film": {"formula": "TaP", "space_group": "I4_1md", "lattice_lengths_A": [3.318, 3.318, 11.35], "face": "(001)", "cells_in_the_ending": 1, "outer_planes_before_relaxing": "Ta, P at 0.9 Å, Ta at 2.8 Å", "on_the_relaxed_bare_face": "each element's outermost atom lies at a depth of 0.0 Å for P and 1.0 Å for Ta", "note": "The lattice lengths are the unstrained crystal's, and the bare levels the strained film's.", "bare_work_function_eV": 4.45}, "fit": "8 cells of TaP(001) on 5 of BaHfN₂(001), with [110] along [120], in 85.0 Å² and 200 atoms; the film is strained by −1.8% and −1.8% in the plane and +1.9% along its normal", "values": {"electron_barrier_eV": 1.78, "hole_barrier_eV": 0.36, "work_of_separation_J_per_m2": 0.7, "shortest_distance_across_A": 3.18, "interface_dipole_eV": 2.29}, "standard_errors": {"electron_barrier_eV": 0.2, "hole_barrier_eV": 0.2, "interface_dipole_eV": 0.2}, "definitions": {"electron_barrier_eV": "The substrate's conduction edge less the Fermi level.", "hole_barrier_eV": "The Fermi level less the substrate's valence edge.", "work_of_separation_J_per_m2": "The energy to part the interface into two relaxed slabs, with the film still strained.", "shortest_distance_across_A": "The shortest distance between an atom of the substrate and one of the film.", "interface_dipole_eV": "How far joining raises the film's levels against the substrate's, from where a common vacuum level puts them.", "standard_errors": "Rough allowances for a field in a slab, charge in r²SCAN's bands or a semimetal's gap on the k-mesh. They aren't statistical, and leave out the method's own error."}, "search": ["the learned potential PET-MAD, with D3's dispersion, relaxed 32 placings, and has a work of separation of 1.66 J/m² for the first joined cell, against its own bare slabs", "BaHfN₂ ends, before relaxing and in one cell of its face, in BaN, Hf at 2.2 Å, N₂ at 2.9 Å", "TaP ends, before relaxing and in one cell of its face, in Ta, P at 0.9 Å, Ta at 2.8 Å"], "other_endings": [], "bonding": "shortest distance across 3.18 Å (P–Ba, the film's atom first); contacts within 1.17 times their covalent radii and 0.7 Å of both atoms' shortest: P–Ba 10.6 per nm² at 3.18–3.63 Å, Ta–Ba 2.4 per nm² at 4.04 Å", "structure": {"cell_A": [[4.123, 8.246, 0.0], [-8.246, 4.123, 0.0], [0.0, 0.0, 51.2]], "symbols": "Ba N Hf N N Hf N Ba Ba N Hf N N Hf N Ba Ba N Hf N N Hf N Ba Ba N Hf N N Hf N Ba Ba N Hf N N Hf N Ba Ba N Hf N N Hf N Ba Ba N Hf N N Hf N Ba Ba N Hf N N Hf N Ba Ba N Hf N N Hf N Ba Ba N Hf N N Hf N Ba Ba N Hf N N Hf N Ba Ba N Hf N N Hf N Ba Ba N Hf N N Hf N Ba Ba N Hf N N Hf N Ba Ba N Hf N N Hf N Ba P Ta P Ta P Ta P Ta P Ta P Ta P Ta P Ta P Ta P Ta P Ta P Ta P Ta P Ta P Ta P Ta P Ta P Ta P Ta P Ta P Ta P Ta P Ta P Ta P Ta P Ta P Ta P Ta P Ta P Ta P Ta P Ta P Ta P Ta P Ta P Ta P Ta P Ta P Ta P Ta", "substrate_atoms": 120, "positions_from_the_learned_potential_A": [[-4.12, 6.18, 6.56], [-2.07, 4.12, 6.91], [-2.06, 4.12, 8.87], [-4.12, 4.12, 9.59], [-2.06, 6.18, 9.59], [-4.12, 6.18, 10.3], [-4.12, 6.18, 12.28], [-2.06, 4.12, 12.5], [-4.12, 6.18, 15.03], [-2.06, 4.12, 15.25], [-2.06, 4.12, 17.23], [-4.12, 4.12, 17.94], [-2.06, 6.18, 17.94], [-4.12, 6.18, 18.66], [-4.12, 6.18, 20.64], [-2.06, 4.12, 20.85], [-4.12, 6.18, 23.39], [-2.06, 4.12, 23.6], [-2.06, 4.12, 25.58], [-4.12, 4.12, 26.29], [-2.06, 6.18, 26.29], [-4.12, 6.18, 27.01], [-4.13, 6.18, 28.97], [-2.06, 4.13, 29.26], [-4.12, 10.3, 6.56], [-2.07, 8.24, 6.91], [-2.06, 8.24, 8.87], [-4.12, 8.24, 9.59], [-2.06, 10.3, 9.59], [-4.12, 10.31, 10.3], [-4.12, 10.31, 12.28], [-2.06, 8.25, 12.5], [-4.12, 10.31, 15.03], [-2.06, 8.25, 15.25], [-2.06, 8.25, 17.23], [-4.12, 8.25, 17.94], [-2.06, 10.31, 17.94], [-4.12, 10.31, 18.66], [-4.12, 10.31, 20.64], [-2.06, 8.25, 20.85], [-4.12, 10.31, 23.39], [-2.06, 8.25, 23.6], [-2.06, 8.24, 25.58], [-4.12, 8.24, 26.29], [-2.06, 10.31, 26.29], [-4.12, 10.31, 27.01], [-4.13, 10.3, 28.97], [-2.06, 8.26, 29.26], [0.0, 2.06, 6.56], [-6.19, 4.12, 6.91], [-6.18, 4.12, 8.87], [-4.12, 12.37, 9.59], [-6.18, 6.18, 9.59], [0.0, 2.06, 10.3], [0.0, 2.06, 12.28], [-6.18, 4.12, 12.5], [0.0, 2.06, 15.03], [-6.18, 4.12, 15.25], [-6.18, 4.12, 17.23], [0.0, 0.0, 17.94], [-6.18, 6.18, 17.94], [0.0, 2.06, 18.66], [0.0, 2.06, 20.64], [-6.18, 4.12, 20.85], [0.0, 2.06, 23.39], [-6.18, 4.12, 23.6], [-6.18, 4.12, 25.58], [4.12, 8.24, 26.29], [-6.18, 6.18, 26.29], [-0.0, 2.06, 27.01], [-0.0, 2.06, 28.97], [-6.18, 4.13, 29.26], [0.0, 6.18, 6.56], [2.05, 4.12, 6.91], [-6.18, 8.24, 8.87], [0.0, 4.12, 9.59], [2.06, 6.18, 9.59], [0.0, 6.18, 10.3], [0.0, 6.18, 12.28], [-6.18, 8.25, 12.5], [0.0, 6.18, 15.03], [-6.18, 8.25, 15.25], [-6.18, 8.25, 17.23], [0.0, 4.12, 17.94], [2.06, 6.18, 17.94], [0.0, 6.18, 18.66], [0.0, 6.18, 20.64], [-6.18, 8.25, 20.85], [0.0, 6.18, 23.39], [-6.18, 8.25, 23.6], [-6.18, 8.24, 25.58], [-0.0, 4.12, 26.29], [2.06, 6.18, 26.29], [-0.0, 6.18, 27.01], [0.0, 6.18, 28.97], [2.06, 4.13, 29.26], [0.0, 10.3, 6.56], [2.05, 8.24, 6.91], [2.06, 8.24, 8.87], [0.0, 8.24, 9.59], [-2.06, 2.06, 9.59], [0.0, 10.31, 10.3], [-0.0, 10.31, 12.28], [2.06, 8.25, 12.5], [-0.0, 10.31, 15.03], [2.06, 8.25, 15.25], [2.06, 8.25, 17.23], [0.0, 8.25, 17.94], [-2.06, 2.06, 17.94], [-0.0, 10.31, 18.66], [-0.0, 10.31, 20.64], [2.06, 8.25, 20.85], [-0.0, 10.31, 23.39], [2.06, 8.25, 23.6], [2.06, 8.24, 25.58], [-0.0, 8.24, 26.29], [-2.06, 2.06, 26.29], [-0.0, 10.31, 27.01], [-0.0, 10.3, 28.97], [2.07, 8.25, 29.26], [-4.55, 9.87, 44.64], [1.64, 6.78, 43.69], [3.18, 7.3, 41.74], [2.15, 5.24, 40.75], [1.63, 6.79, 38.86], [-4.56, 9.88, 37.88], [2.14, 5.24, 36.01], [3.17, 7.3, 35.09], [-0.95, 9.36, 32.34], [2.14, 5.24, 33.29], [-6.61, 5.75, 44.64], [-0.43, 2.66, 43.69], [1.12, 3.18, 41.74], [0.09, 1.12, 40.75], [-0.43, 2.66, 38.86], [-6.62, 5.75, 37.88], [0.08, 1.12, 36.01], [1.11, 3.18, 35.09], [-3.01, 5.24, 32.34], [1.11, 8.33, 33.29], [-3.52, 6.78, 44.64], [-5.58, 7.81, 43.69], [-4.04, 8.33, 41.74], [-5.07, 6.27, 40.75], [-5.59, 7.82, 38.86], [-3.53, 6.78, 37.88], [-5.07, 6.27, 36.01], [-4.04, 8.33, 35.09], [-1.98, 2.15, 32.34], [-0.95, 4.21, 33.29], [-0.43, 7.81, 44.64], [-2.49, 8.84, 43.69], [-0.94, 9.36, 41.74], [-1.98, 7.3, 40.75], [-2.49, 8.85, 38.86], [-0.43, 7.82, 37.88], [-1.98, 7.3, 36.01], [-0.95, 9.36, 35.09], [1.11, 3.18, 32.34], [-1.98, 7.3, 33.29], [-1.46, 10.91, 44.64], [-3.52, 11.94, 43.69], [-6.1, 4.21, 41.74], [-3.01, 10.39, 40.75], [-3.52, 11.94, 38.86], [-1.46, 10.91, 37.88], [-3.01, 10.39, 36.01], [-6.1, 4.21, 35.09], [-4.04, 8.33, 32.34], [-4.04, 3.18, 33.29], [-2.49, 3.69, 44.64], [-4.55, 4.72, 43.69], [-3.01, 5.24, 41.74], [-4.04, 3.18, 40.75], [-4.56, 4.72, 38.86], [-2.49, 3.69, 37.88], [-4.04, 3.18, 36.01], [-3.01, 5.24, 35.09], [-6.1, 4.21, 32.34], [-3.01, 10.39, 33.29], [0.6, 4.72, 44.64], [-1.46, 5.75, 43.69], [0.09, 6.27, 41.74], [-0.94, 4.21, 40.75], [-1.46, 5.76, 38.86], [0.6, 4.72, 37.88], [-0.95, 4.21, 36.01], [0.08, 6.27, 35.09], [0.08, 6.27, 32.34], [0.08, 1.12, 33.29], [2.66, 8.84, 44.64], [0.61, 9.87, 43.69], [-1.97, 2.15, 41.74], [1.12, 8.33, 40.75], [0.6, 9.88, 38.86], [2.66, 8.85, 37.88], [1.11, 8.33, 36.01], [-1.98, 2.15, 35.09], [3.17, 7.3, 32.34], [-5.07, 6.27, 33.29]], "relaxed_positions_A": [[-4.12, 6.18, 6.56], [-2.07, 4.12, 6.91], [-2.06, 4.12, 8.87], [-4.12, 4.12, 9.59], [-2.06, 6.18, 9.59], [-4.12, 6.18, 10.3], [-4.12, 6.18, 12.28], [-2.06, 4.12, 12.5], [-4.12, 6.18, 15.03], [-2.06, 4.12, 15.25], [-2.06, 4.12, 17.23], [-4.12, 4.12, 17.94], [-2.06, 6.18, 17.94], [-4.12, 6.18, 18.66], [-4.12, 6.18, 20.64], [-2.06, 4.12, 20.85], [-4.12, 6.18, 23.39], [-2.06, 4.12, 23.6], [-2.06, 4.12, 25.59], [-4.12, 4.12, 26.27], [-2.06, 6.19, 26.27], [-4.12, 6.19, 26.99], [-4.14, 6.21, 28.94], [-2.04, 4.09, 29.4], [-4.12, 10.3, 6.56], [-2.07, 8.24, 6.91], [-2.06, 8.24, 8.87], [-4.12, 8.24, 9.59], [-2.06, 10.3, 9.59], [-4.12, 10.31, 10.3], [-4.12, 10.31, 12.28], [-2.06, 8.25, 12.5], [-4.12, 10.31, 15.03], [-2.06, 8.25, 15.25], [-2.06, 8.25, 17.23], [-4.12, 8.25, 17.94], [-2.06, 10.31, 17.94], [-4.12, 10.31, 18.66], [-4.12, 10.31, 20.64], [-2.06, 8.25, 20.85], [-4.12, 10.31, 23.39], [-2.06, 8.25, 23.6], [-2.06, 8.25, 25.59], [-4.12, 8.24, 26.25], [-2.06, 10.31, 26.27], [-4.12, 10.3, 26.99], [-4.1, 10.28, 28.94], [-2.09, 8.23, 29.41], [0.0, 2.06, 6.56], [-6.19, 4.12, 6.91], [-6.18, 4.12, 8.87], [-4.12, 12.37, 9.59], [-6.18, 6.18, 9.59], [0.0, 2.06, 10.3], [0.0, 2.06, 12.28], [-6.18, 4.12, 12.5], [0.0, 2.06, 15.03], [-6.18, 4.12, 15.25], [-6.18, 4.12, 17.23], [0.0, 0.0, 17.94], [-6.18, 6.18, 17.94], [0.0, 2.06, 18.66], [0.0, 2.06, 20.64], [-6.18, 4.12, 20.85], [0.0, 2.06, 23.39], [-6.18, 4.12, 23.6], [-6.18, 4.12, 25.58], [4.12, 8.24, 26.26], [-6.19, 6.18, 26.27], [-0.0, 2.06, 26.99], [-0.03, 2.03, 28.94], [-6.19, 4.12, 29.29], [0.0, 6.18, 6.56], [2.05, 4.12, 6.91], [-6.18, 8.24, 8.87], [0.0, 4.12, 9.59], [2.06, 6.18, 9.59], [0.0, 6.18, 10.3], [0.0, 6.18, 12.28], [-6.18, 8.25, 12.5], [0.0, 6.18, 15.03], [-6.18, 8.25, 15.25], [-6.18, 8.25, 17.23], [0.0, 4.12, 17.94], [2.06, 6.18, 17.94], [0.0, 6.18, 18.66], [0.0, 6.18, 20.64], [-6.18, 8.25, 20.85], [0.0, 6.18, 23.39], [-6.18, 8.25, 23.6], [-6.19, 8.24, 25.59], [-0.0, 4.12, 26.27], [2.06, 6.18, 26.27], [-0.0, 6.18, 27.0], [-0.01, 6.18, 28.95], [2.11, 4.15, 29.39], [0.0, 10.3, 6.56], [2.05, 8.24, 6.91], [2.06, 8.24, 8.87], [0.0, 8.24, 9.59], [-2.06, 2.06, 9.59], [0.0, 10.31, 10.3], [0.0, 10.31, 12.28], [2.06, 8.25, 12.5], [0.0, 10.31, 15.03], [2.06, 8.25, 15.25], [2.06, 8.25, 17.23], [0.0, 8.25, 17.94], [-2.06, 2.06, 17.94], [0.0, 10.31, 18.66], [0.0, 10.31, 20.64], [2.06, 8.25, 20.85], [0.0, 10.31, 23.39], [2.06, 8.25, 23.6], [2.06, 8.24, 25.59], [0.0, 8.24, 26.27], [-2.06, 2.06, 26.25], [0.0, 10.31, 26.99], [0.02, 10.32, 28.94], [2.04, 8.29, 29.41], [-4.55, 9.87, 44.7], [1.64, 6.78, 43.74], [3.18, 7.3, 41.8], [2.15, 5.24, 40.81], [1.63, 6.79, 38.92], [-4.56, 9.88, 37.94], [2.14, 5.24, 36.06], [3.18, 7.3, 35.15], [-0.93, 9.37, 32.38], [2.13, 5.24, 33.35], [-6.61, 5.75, 44.7], [-0.42, 2.66, 43.74], [1.12, 3.18, 41.8], [0.09, 1.12, 40.81], [-0.43, 2.66, 38.92], [-6.62, 5.75, 37.94], [0.08, 1.12, 36.07], [1.11, 3.18, 35.15], [-3.01, 5.26, 32.39], [1.11, 8.32, 33.34], [-3.52, 6.78, 44.7], [-5.58, 7.81, 43.74], [-4.04, 8.33, 41.8], [-5.07, 6.27, 40.81], [-5.59, 7.82, 38.92], [-3.53, 6.79, 37.94], [-5.07, 6.27, 36.07], [-4.04, 8.33, 35.14], [-1.98, 2.14, 32.36], [-0.94, 4.22, 33.34], [-0.43, 7.81, 44.7], [-2.49, 8.84, 43.74], [-0.94, 9.36, 41.8], [-1.98, 7.3, 40.81], [-2.49, 8.85, 38.92], [-0.43, 7.82, 37.94], [-1.98, 7.3, 36.06], [-0.95, 9.36, 35.15], [1.1, 3.17, 32.4], [-1.97, 7.3, 33.34], [-1.46, 10.91, 44.7], [-3.52, 11.94, 43.74], [-6.1, 4.21, 41.8], [-3.01, 10.39, 40.81], [-3.52, 11.94, 38.92], [-1.46, 10.91, 37.94], [-3.01, 10.39, 36.07], [-6.1, 4.21, 35.16], [-4.04, 8.33, 32.36], [-4.03, 3.18, 33.35], [-2.49, 3.69, 44.7], [-4.55, 4.72, 43.74], [-3.01, 5.24, 41.8], [-4.04, 3.18, 40.81], [-4.56, 4.72, 38.92], [-2.49, 3.69, 37.94], [-4.04, 3.18, 36.07], [-3.01, 5.24, 35.15], [-6.1, 4.21, 32.47], [-3.01, 10.38, 33.36], [0.6, 4.72, 44.7], [-1.46, 5.75, 43.74], [0.09, 6.27, 41.8], [-0.94, 4.21, 40.81], [-1.46, 5.76, 38.92], [0.6, 4.72, 37.94], [-0.95, 4.21, 36.06], [0.08, 6.27, 35.14], [0.08, 6.27, 32.34], [0.07, 1.11, 33.35], [2.66, 8.84, 44.7], [0.61, 9.87, 43.74], [-1.97, 2.15, 41.8], [1.12, 8.33, 40.81], [0.6, 9.88, 38.92], [2.66, 8.85, 37.94], [1.11, 8.33, 36.06], [-1.98, 2.15, 35.14], [3.18, 7.29, 32.39], [-5.07, 6.28, 33.35]], "largest_force_eV_per_A": 0.047}, "notes_on_the_results": {"warnings": ["The Fermi level has reached r²SCAN's own valence band, whose carriers hold it back, so the barriers are less sure. The edges are read just behind the relaxed atoms.", "TaP has few states at its Fermi level, which its faces, strain or doping can therefore move, and it's calculated without spin–orbit coupling.", "The joined cell has rearranged, moving an atom of Ta in TaP by 2.0 Å, and another search could end elsewhere.", "Alone, the slab of TaP has rearranged, moving an atom of Ta by 2.0 Å, much as in the joined cell. Its bare levels are that slab's, and the work is measured against it.", "The new slab is one more start, and not a search of the face's reconstructions, and the second joined cell is one more placing. A lower joined cell would have a higher work, and could have another line-up and dipole. The comparison with measurements had each search's own bare slabs and joined cell, so it doesn't test a work that is found this way."]}, "run_times": ["structure search with the learned potential PET-MAD and D3 (200 atoms): 217 s on 16 vCPUs (Intel Xeon).", "r²SCAN+rVV10 potentials and edges of a bulk crystal in our DFT code (8 atoms): 6 s on 16 vCPUs (AMD EPYC).", "HSE06 band edges of a bulk crystal in our DFT code (8 atoms): 8 s on 16 vCPUs (Intel Xeon).", "r²SCAN+rVV10 relaxation of a slab in our DFT code, 3 runs (200 atoms): 3,767 to 6,106 s each on 16 vCPUs (AMD EPYC, Intel Xeon).", "r²SCAN+rVV10 single point of a slab in our DFT code (200 atoms): 2,458 s on 60 vCPUs (Intel Xeon).", "r²SCAN+rVV10 relaxation of a slab in our DFT code, 2 runs (80 to 120 atoms): 205 to 231 s each on 16 vCPUs (Intel Xeon).", "r²SCAN+rVV10 single point of a slab in our DFT code, 2 runs (80 to 120 atoms): 30 to 252 s each on 16 vCPUs (Intel Xeon).", "r²SCAN+rVV10 single point of a slab in our DFT code, 2 runs (200 atoms): 617 to 887 s each on 32 vCPUs (Intel Xeon).", "r²SCAN+rVV10 single point of a slab in our DFT code, 3 runs (80 to 120 atoms): 178 to 298 s each on 16 vCPUs (Intel Xeon).", "potentials and band edges of a bulk crystal in our DFT code, in r²SCAN+rVV10 (8 atoms): 5 s on 16 vCPUs (Intel Xeon).", "r²SCAN+rVV10 relaxation of a slab in our DFT code (80 atoms): 209 s on 8 vCPUs (AMD EPYC).", "search of a film's placings with the learned potential PET-MAD and D3 (200 atoms): 48 s on 16 vCPUs (Intel Xeon).", "r²SCAN+rVV10 relaxation of a slab in our DFT code (200 atoms): 327 s on 32 vCPUs (Intel Xeon).", "HSE06 band edges of BaHfN₂, at listed points and over the zone, in our DFT code (8 atoms): 14 s on 16 vCPUs (AMD EPYC)."]}